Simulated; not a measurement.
{"formula": "LaRhPdAl2", "space_group": "P4/nmm", "property": "orbital make-up of the electronic states", "method": {"name": "r²SCAN, with Löwdin's projections of the states", "program": "our DFT code", "known_error": "In our tests on 61 crystals, our DFT code and VASP agreed within 0.05 eV on a centre and 1 point on a share nine times in ten, but another choice of orbitals often changes a share by 10 to 60% of itself, and typically moves a centre by 0.1 eV, or by 0.3 for an early metal's d and 0.7 for a metal's p."}, "notes": ["Our DFT code projects the states on free atoms' orbitals, made orthogonal by Löwdin's method, and our own script averages over energy, so counts and shares are approximate.", "A shell's centre is the mean energy of the middle 80% of its filled states, over all its element's atoms, and its marks are the means around their 10% and 90% points. Its count includes its share of the bonds, so a formally empty shell has one too.", "Energies are from the Fermi level, and states are counted down to −12 eV, or −17 for La 5d and Al 3p. A shell may have gaps between its marks, so its centre is a mean and needn't be a level. Weight in a distant band can pull a mark far out, and the centre too.", "Densities of states are of both spins, and are converged to about 5%, except beside narrow peaks and in dips. Those at the Fermi level are averaged over about 0.1 eV, so beside a steep edge they take in its tail.", "The rest of the states lies in shells that aren't named, such as most elements' outer s, or in no orbital, as between the atoms. Most metals' empty p shells aren't projected on, so their neighbours' counts and shares take in part of that weight.", "The d shell of La is wide enough to take in part of the neighbours' states, so its weight in the filled states and at the Fermi level can be too high.", "The f shell of La is empty in the free atom, so its count is mixed in from other states, and its weight in the filled states and at the Fermi level depends much on the projection."], "values": {"filled_shells": {"La 5d": {"electrons_per_atom": 2.0, "centre_eV": -2.55, "lower_mark_eV": -5.9, "upper_mark_eV": -0.3}, "La 4f": {"electrons_per_atom": 0.2, "centre_eV": -1.98, "lower_mark_eV": -4.5, "upper_mark_eV": -0.2}, "Pd 4d": {"electrons_per_atom": 9.3, "centre_eV": -3.7, "lower_mark_eV": -4.8, "upper_mark_eV": -2.6}, "Rh 4d": {"electrons_per_atom": 8.5, "centre_eV": -2.8, "lower_mark_eV": -4.4, "upper_mark_eV": -1.6}, "Al 3p": {"electrons_per_atom": 2.0, "centre_eV": -2.77, "lower_mark_eV": -5.5, "upper_mark_eV": -0.4}}, "states_at_the_fermi_level_per_eV_per_atom": 0.5, "mean_states_per_eV_per_atom_in_ranges_from_the_fermi_level": {"−1.5 to 0 eV": 0.45, "−0.3 to 0 eV": 0.5, "0 to 0.3 eV": 0.58, "0 to 1.5 eV": 0.56}, "shares_at_the_fermi_level_percent": {"Al 3p": 37, "La 5d": 34, "Rh 4d": 8, "Pd 4d": 8, "La 4f": 3, "the rest": 10}, "states_at_the_fermi_level_per_eV_per_atom_of_its_element": {"La 5d": 0.84, "La 4f": 0.07, "Pd 4d": 0.19, "Rh 4d": 0.2, "Al 3p": 0.46}}, "structure": {"origin_choice": 2, "cell": {"a": 4.361, "c": 10.124}, "sites": [["La", "2c", 0.25, 0.25, 0.2385], ["Pd", "2c", 0.25, 0.25, 0.6315], ["Rh", "2a", 0.75, 0.25, 0], ["Al", "2b", 0.75, 0.25, 0.5], ["Al", "2c", 0.25, 0.25, 0.8849]], "relaxed_in": "r²SCAN", "starting_structure": "a guess, made by putting other elements into a known structure and scaling its cell"}, "ground_state": {"method": "r²SCAN", "program": "our DFT code", "energy_above_hull_meV_per_atom": 35, "magnetic_order": "none"}, "notes_on_the_results": {"notes": ["Within 1.5 eV of the Fermi level the density of states, per eV and atom and averaged over about 0.1 eV, is highest (0.78) at +0.55 eV. Within 1.5 eV of the Fermi level it is lowest (0.32) at −1.30 eV."]}, "run_times": {"this_property": ["Our DFT code, r²SCAN single point with density of states (10 atoms, 256 k-points, 1,575-point k-mesh for the density of states): 14 s on 16 vCPUs (AMD EPYC)."]}}